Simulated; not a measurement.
{"formula": "Ga7S10", "space_group": "R32", "property": "phonon spectrum", "method": {"name": "harmonic phonons by finite displacements in r²SCAN", "program": "The DFT code for the forces and phonopy 4.13 for the interpolation, with our own scripts for the force constants and sums", "known_error": "In our tests of r²SCAN on insulators without moments, the highest optical frequency at Γ, without any longitudinal shift, was typically 1.3% from the measured one (91 crystals) and the entropy at 298 K 1.2% (62), with nine in ten within about 6 and 4%, but one soft polar mode was 30% too low."}, "notes": ["The force constants are from frozen waves at 4 distinct wavevectors, on a superlattice that is at least 18 Å across.", "The LO–TO splitting is from Born charges and ε∞ found by perturbation theory with r²SCAN.", "The optical frequencies at Γ are without the shift of the longitudinal modes.", "The sums over the modes are given whether or not the crystal survives to each temperature, and leave out anharmonicity and thermal expansion.", "An instability between the calculated wavevectors could be missed, as could a weak one to a uniform strain.", "The Debye temperature is that of a Debye spectrum with the same mean frequency, and can lie far from the usual one, which rests on the sound waves.", "The dispersion's lines are in the reciprocal axes of the conventional cell, and run from Γ up to the wave that doubles the primitive cell. A point with * is interpolated, which is least sure for the lowest branches, and can make a real mode imaginary. At ζ = 0 the longitudinal modes have their shift for that direction. Only the lowest and the highest modes are listed, and … stands for the rest.", "Wavevectors q are in the reciprocal axes of the conventional cell.", "The remaining notes are on the crystal's structure and ground state.", "The gap in r²SCAN is typically 20 to 30% too narrow, by our tests."], "values": {"has_imaginary_modes": false, "highest_frequency_cm-1": 418, "optical_frequencies_at_gamma_cm-1": [61, 70, 70, 71, 74, 74, 84, 85, 85, 85, 94, 95, 95, 95, 100, 100, 102, 102, 105, 105, 111, 112, 112, 117, 118, 118, 126, 127, 127, 135, 135, 136, 141, 141, 148, 148, 151, 154, 154, 158, 166, 178, 180, 180, 222, 241, 260, 260, 261, 270, 270, 270, 275, 277, 277, 285, 285, 287, 289, 299, 299, 300, 306, 306, 307, 309, 315, 315, 320, 320, 323, 325, 325, 333, 333, 336, 336, 340, 342, 345, 345, 349, 349, 358, 358, 359, 360, 371, 371, 376, 379, 393, 393, 398, 398, 400, 400, 405, 411], "highest_longitudinal_frequency_at_gamma_cm-1": 418, "frequencies_at_zone_boundary_cm-1": {"q = (0, 1/2, 1)": [40, 41, 55, 55, 64, 67, 69, 76, 77, 83, 84, 85, 87, 88, 92, 93, 94, 98, 100, 101, 102, 104, 105, 109, 110, 112, 119, 120, 121, 124, 127, 127, 128, 130, 135, 140, 143, 146, 146, 147, 153, 161, 162, 162, 177, 180, 184, 222, 246, 258, 264, 264, 266, 270, 270, 272, 278, 279, 282, 284, 292, 294, 297, 300, 303, 305, 307, 307, 312, 315, 317, 320, 320, 325, 325, 329, 329, 332, 334, 340, 342, 345, 347, 350, 351, 353, 357, 359, 360, 364, 368, 372, 378, 380, 389, 396, 398, 399, 400, 403, 409, 413], "q = (1/2, 0, 1/2)": [40, 42, 42, 52, 61, 64, 76, 77, 79, 79, 84, 86, 87, 89, 91, 94, 95, 97, 98, 102, 103, 105, 106, 108, 112, 116, 118, 118, 123, 123, 125, 128, 131, 132, 134, 137, 142, 145, 145, 152, 156, 156, 163, 164, 175, 180, 183, 221, 246, 258, 262, 264, 268, 269, 270, 274, 276, 280, 284, 285, 289, 294, 298, 301, 302, 303, 306, 309, 313, 316, 318, 319, 321, 324, 325, 328, 333, 336, 336, 340, 341, 342, 346, 348, 352, 352, 355, 358, 364, 365, 366, 372, 377, 385, 388, 397, 397, 399, 400, 402, 406, 416], "q = (0, 0, 3/2)": [51, 51, 56, 59, 59, 64, 73, 73, 75, 75, 77, 78, 78, 87, 87, 93, 93, 97, 97, 107, 107, 107, 110, 111, 115, 115, 120, 121, 121, 122, 125, 125, 130, 135, 135, 135, 144, 144, 148, 154, 154, 158, 162, 162, 179, 179, 183, 227, 242, 259, 263, 265, 265, 270, 270, 271, 281, 281, 282, 282, 288, 298, 298, 300, 301, 301, 307, 309, 313, 317, 317, 318, 318, 320, 320, 331, 331, 340, 340, 341, 341, 342, 342, 349, 349, 356, 358, 359, 359, 360, 370, 370, 377, 385, 385, 396, 398, 398, 398, 404, 404, 416]}, "dispersion_cm-1": {"(ζ, 0, 0)": {"ζ = 0": [0, 0, 0, 61, 70, 70, 71, 73, 74, 84, 85, 85, 85, 94, 95, 95, 95, 100, 100, "…", 398, 400, 405, 411, 412], "ζ = 3/4*": [41, 50, 53, 55, 58, 69, 71, 76, 78, 79, 81, 85, 86, 88, 89, "…", 399, 400, 403, 405, 416], "ζ = 3/2": [40, 41, 55, 55, 64, 67, 69, 76, 77, 83, 84, 85, 87, 88, 92, "…", 399, 400, 403, 409, 413]}, "(ζ, ζ, 0)": {"ζ = 0": [0, 0, 0, 61, 70, 70, 71, 73, 74, 84, 85, 85, 85, 94, 95, 95, 95, 100, 100, "…", 398, 400, 405, 411, 412], "ζ = 1/3*": [35, 37, 54, 58, 59, 67, 68, 76, 80, 82, 83, 84, 85, 89, 91, "…", 399, 400, 404, 410, 413], "ζ = 1/2": [40, 41, 55, 55, 64, 67, 69, 76, 77, 83, 84, 85, 87, 88, 92, "…", 399, 400, 403, 409, 413]}, "(0, 0, ζ)": {"ζ = 0": [0, 0, 0, 61, 70, 70, 73, 73, 73, 85, 85, 85, 89, 94, 95, 95, 96, 100, 100, 102, 102, 105, 105, 111, "…", 393, 393, 398, 398, 400, 400, 405, 418], "ζ = 3/4*": [37, 39, 55, 59, 63, 67, 71, 78, 78, 80, 86, 87, 88, 90, 93, "…", 397, 398, 402, 402, 402, 418], "ζ = 3/2": [51, 51, 56, 59, 59, 64, 73, 73, 75, 75, 77, 78, 78, 87, 87, 93, 93, 97, 97, 107, 107, 107, 110, "…", 396, 398, 399, 399, 404, 404, 416]}}, "density_of_states": {"bin_width_cm-1": 25, "percent_of_modes": [0, 2, 5, 11, 11, 9, 5, 3, 1, 1, 7, 7, 11, 10, 8, 6, 4]}, "mean_frequency_cm-1": 228, "mean_frequency_by_element_cm-1": {"Ga": 179, "S": 261}, "debye_temperature_of_the_mean_frequency_K": 436, "widest_gap_cm-1": 37, "branch_groups": [{"branches": 44, "range_cm-1": [0, 167], "kinetic_energy_percent": {"Ga": 60, "S": 40}}, {"branches": 3, "range_cm-1": [175, 184], "kinetic_energy_percent": {"Ga": 64, "S": 36}}, {"branches": 1, "range_cm-1": [221, 227], "kinetic_energy_percent": {"S": 52, "Ga": 48}}, {"branches": 1, "range_cm-1": [241, 248], "kinetic_energy_percent": {"S": 75, "Ga": 25}}, {"branches": 53, "range_cm-1": [257, 418], "kinetic_energy_percent": {"S": 76, "Ga": 24}}], "zero_point_energy_meV_per_atom": 42.3, "vibrational_free_energy_meV_per_atom": {"50 K": 42, "100 K": 39, "200 K": 24, "298 K": -1, "600 K": -118, "1000 K": -331}, "vibrational_entropy_J_per_K_mol_atoms": {"50 K": 2.9, "100 K": 8.9, "200 K": 20.0, "298 K": 28.4, "600 K": 44.7, "1000 K": 57.2}, "isochoric_heat_capacity_J_per_K_mol_atoms": {"50 K": 5.6, "100 K": 12.1, "200 K": 19.5, "298 K": 22.1, "600 K": 24.2, "1000 K": 24.7}, "isochoric_specific_heat_at_298_K_J_per_g_K": 0.466, "mean_on_site_force_constant_N_per_m": {"Ga": 180, "S": 151}, "rms_displacement_along_one_axis_at_298_K_Å": {"Ga": 0.102, "S": 0.107}, "rms_displacement_along_one_axis_at_0_K_Å": {"Ga": 0.044, "S": 0.053}, "rms_displacement_by_axis_at_298_K_Å": {"Ga": {"c": 0.097, "perpendicular to c": 0.104}, "S": {"c": 0.11, "perpendicular to c": 0.106}}}, "structure": {"cell": {"a": 12.852, "c": 16.15}, "sites": [["Ga", "6c", 0, 0, 0.0759], ["Ga", "18f", 0.0073, 0.4177, 0.7498], ["Ga", "18f", 0.0781, 0.1937, 0.2732], ["S", "6c", 0, 0, 0.3257], ["S", "9d", 0.5796, 0, 0], ["S", "9e", 0.1835, 0, 0.5], ["S", "18f", 0.0322, 0.4632, 0.3889], ["S", "18f", 0.0638, 0.8754, 0.1338]], "relaxed_in": "r²SCAN", "starting_structure": "a guess, made by putting other elements into another crystal's structure, and relaxing or resizing it with learned potentials"}, "ground_state": {"method": "r²SCAN", "program": "dft", "energy_above_hull_meV_per_atom": 5, "magnetic_order": "none"}, "notes_on_the_results": {"notes": ["The zone's boundary is listed only where a wave doubles the cell. The softest mode there has 52% of its kinetic energy on Ga and 48% on S. S moves furthest."]}, "run_times": {"this_property": ["r²SCAN single point (34 atoms, 32 k-points): 43 s on 4 vCPUs (AMD EPYC).", "r²SCAN single point, 157 runs: from 19 s (34 atoms, 32 k-points) to 67 s (68 atoms, 16 k-points) on 16 vCPUs (AMD EPYC), summing to 1.8 h.", "r²SCAN DFPT permittivity and Born charges with their ground state (34 atoms, 3×3×3 k-mesh, further k-points of its own for the field's response): 81 s on 16 vCPUs (AMD EPYC).", "phonopy, phonon spectrum and thermal properties from given force constants (34 atoms): 7 s on 4 vCPUs (Intel Xeon).", "phonopy, phonon density of states from given force constants (34 atoms): 2 s on 4 vCPUs (Intel Xeon).", "phonopy, phonon dispersion from given force constants (34 atoms): 2 s on 4 vCPUs (AMD EPYC).", "Together these used 29 vCPU-hours."]}}